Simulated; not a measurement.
{"formula": "Sr2MnN3", "space_group": "Cmce", "property": "altermagnetism and spin splitting", "method": {"name": "r²SCAN", "program": "dft", "known_error": "Its classing of a given order agreed with a second analysis for all 137 antiferromagnets in our tests, so it is as sure as the calculated order and structure."}, "notes": ["The remaining notes are on the crystal's structure and ground state.", "r²SCAN can choose the wrong magnetic order, or give one to a crystal that really has none."], "caution": "The crystal's structure or ground state is in some doubt; see the notes after the results.", "values": {"is_altermagnet": false, "largest_spin_moment_within_a_sphere_μB": 1.27, "best_other_order_less_best_altermagnet_meV_per_magnetic_atom": -4.5}, "structure": {"cell": {"a": 5.578, "b": 10.903, "c": 12.208}, "sites": [["Sr", "8f", 0, 0.0569, 0.1448], ["Sr", "8f", 0, 0.1402, 0.5777], ["Mn", "8f", 0, 0.2457, 0.3355], ["N", "8e", 0.25, 0.281, 0.25], ["N", "8f", 0, 0.089, 0.366], ["N", "8f", 0, 0.1606, 0.9507]], "relaxed_in": "r²SCAN", "starting_structure": "a guess, made by putting other elements into another crystal's structure, and relaxing or resizing it with learned potentials"}, "ground_state": {"method": "r²SCAN", "program": "dft", "energy_above_hull_meV_per_atom": 8, "magnetic_order": "antiferromagnetic"}, "notes_on_the_results": {"notes": ["In the calculated order, spins are opposed in all of the Mn–Mn pairs at 3.48 Å and in all at 4.89 Å. The real crystal's pattern can be another.", "It isn't an altermagnet, since an inversion takes one spin's atoms to the other's, which makes the two spins' bands the same at every k-point. Of the orders that were searched, the best altermagnet lies 4.5 meV per Mn higher. That compares the best order of each sort on the structure and k-points of the search's rougher runs, and so leaves out what each gains by relaxing.", "The remaining notes are on the crystal's structure and ground state.", "The crystal's relaxation began in space group C2/c with 24 atoms in the primitive cell, and ended within 0.03 Å of the higher symmetry of space group Cmce.", "The crystal lies 8 meV per atom above another structure of this formula, one built by analogy with a form of Sr₂CrN₃, in space group P-1.", "Without a U, the gap in r²SCAN of a compound with moments on an open d shell can be several times too narrow."]}}